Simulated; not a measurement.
{"material": "F-43m CdSe(110) on Cc Cu₂SnS₃(010)", "family": "junctions of semiconductors and insulators", "design": {"substrate": "Cu2SnS3", "film": "CdSe F-43m", "fit": 1}, "method": "One abrupt interface between two stoichiometric slabs in vacuum, at 0 K, with the film strained to the substrate. Indices are on the axes of each space group's standard setting. Each crystal was relaxed beforehand in r²SCAN+rVV10 in VASP. The learned potential PET-MAD ranked its faces and endings, and with D3 chose the arrangement, and but for magnetic metals and some other magnets set the film's thinning and inner displacements and each slab's far face, which DFT holds as they are. r²SCAN+rVV10 in our DFT code (PAW, 480 eV, dipole correction) relaxed up to 6 Å on each side of the interface, and the same atoms of each slab alone, for up to three pairs of endings. The values are those of the pair with the highest work of separation less the cost of its two cuts, which is the potential's less what the bare slabs gain in DFT. Band edges are those of the unstrained bulk crystals in HSE06, plus any spin–orbit shift from r²SCAN in VASP, lined up by the atoms' potentials in each slab's middle, and followed to the interface along any field there.", "check_against_measurements": {"summary": "The valence offsets were compared with published measurements on 103 pairs, whatever face was measured, and the conduction offsets on 40, many of them derived from measured gaps. They were 0.91 and 0.93 eV off (root mean square). Half of the valence offsets were within 0.38 eV, but 19 missed by over 1 eV, and the worst by 3.9 eV. Sorted afterwards, those with a face that is said to be made neutral by a partly filled plane, or with a warning of a field, did no better than predicting no change, and those with a gap of over 6 eV were about 1.2 eV off. The work and the dipole are unchecked. About a fifth of the library was added after this comparison: most of its magnets, ordered alloys and semimetals, every crystal of over 24 atoms, and those with Pr, Nd or a noble gas.", "properties": {"valence offset": {"bar": "missed, with a mean error in a change of 0.92 eV, against a bar of 0.35 and 1.76 for predicting no change", "least_change_taken_as_resolved": "0.95 eV"}, "conduction offset": {"bar": "missed, with a mean error in a change of 0.70 eV, against a bar of 0.35 and 1.42 for predicting no change", "least_change_taken_as_resolved": "0.95 eV"}}}, "known_limit": "Our DFT code often warns that a k-mesh, which is shifted off Γ, lacks the crystal's symmetry. For 107 bulk crystals with that warning, the HSE06 gaps were within 0.1 eV of VASP's. Its effect on the slabs is untested.", "warnings": ["Nothing tests how far the two crystals would react in time, or whether this interface could be grown. Other faces, endings or oxygen contents can give very different values."], "caution": "Some of these results are doubtful; see the notes after them.", "substrate": {"formula": "Cu2SnS3", "space_group": "Cc", "lattice_lengths_A": [6.613, 11.466, 6.634], "face": "(010)", "cells_in_the_ending": 1, "outer_planes_before_relaxing": "CuS, CuSnS₂ at 2.0 Å (the cut goes through a plane of Cu₂S₂, and leaves it partly filled, with CuS)", "on_the_relaxed_bare_face": "each element's outermost atom lies at a depth of 0.0 Å for S, 1.0 Å for Cu and 2.1 Å for Sn", "hse06_gap_eV": 0.6, "r2scan_rvv10_gap_without_spin_orbit_coupling_eV": 0.04, "spin_orbit_coupling_included": true, "bare_ionisation_energy_eV": 5.8, "bare_electron_affinity_eV": 5.2}, "film": {"formula": "CdSe", "space_group": "F-43m", "lattice_lengths_A": [6.111, 6.111, 6.111], "face": "(110)", "cells_in_the_ending": 1, "outer_planes_before_relaxing": "CdSe, CdSe at 2.2 Å", "on_the_relaxed_bare_face": "each element's outermost atom lies at a depth of 0.0 Å for Se and 0.7 Å for Cd", "note": "The lattice lengths are the unstrained crystal's, and the bare levels the strained film's.", "hse06_gap_eV": 1.39, "r2scan_rvv10_gap_without_spin_orbit_coupling_eV": 1.01, "spin_orbit_coupling_included": true, "bare_ionisation_energy_eV": 6.18, "bare_electron_affinity_eV": 4.79}, "fit": "3 cells of CdSe(110) on 2 of Cu₂SnS₃(010), with [1-1-2] along [101], in 82.7 Å² and 162 atoms; the film is strained by +2.4% and +1.9% in the plane and −2.0% along its normal", "values": {"valence_offset_eV": -0.44, "conduction_offset_eV": 0.35, "work_of_separation_J_per_m2": 0.54, "shortest_distance_across_A": 2.33, "interface_dipole_eV": -0.06, "alignment": "straddling (type I), with the lower conduction edge in Cu₂SnS₃ and the higher valence edge in Cu₂SnS₃"}, "standard_errors": {"work_of_separation_J_per_m2": 0.02, "valence_offset_eV": 0.26, "conduction_offset_eV": 0.26, "interface_dipole_eV": 0.16, "shortest_distance_across_A": 0.15}, "definitions": {"valence_offset_eV": "The film's valence edge less the substrate's.", "conduction_offset_eV": "The film's conduction edge less the substrate's.", "work_of_separation_J_per_m2": "The energy to part the interface into two relaxed slabs, with the film still strained.", "shortest_distance_across_A": "The shortest distance between an atom of the substrate and one of the film.", "interface_dipole_eV": "How far joining raises the film's levels against the substrate's, from where a common vacuum level puts them.", "standard_errors": "Rough allowances for tied endings, a field in a slab, charge in r²SCAN's bands or a semimetal's gap on the k-mesh. They aren't statistical, and leave out the method's own error."}, "search": ["the learned potential PET-MAD, with D3's dispersion, relaxed 32 placings of 2 pairs of endings, and has a work of separation of 0.55 J/m² for this one", "Cu₂SnS₃ ends, before relaxing and in one cell of its face, in CuS, CuSnS₂ at 2.0 Å (the cut goes through a plane of Cu₂S₂, and leaves it partly filled, with CuS)", "CdSe ends, before relaxing and in one cell of its face, in CdSe, CdSe at 2.2 Å"], "other_endings": ["in the same DFT with Cu₂SnS₃ ending in CuSnS₂, Cu₂S₂ at 1.9 Å, which ranks 0.02 J/m² behind: valence offset −0.95 eV, conduction offset −0.16 eV, dipole −0.38 eV and work of separation 0.49 J/m², with a bare ionisation energy of 5.60 eV for Cu₂SnS₃ and Se–Sn nearest across (its joined cell's furthest atom, of Cu, moved 0.88 Å; less sure, for charge in r²SCAN's own bands)", "another pair of endings ties with the first, in this ranking or in the potential's alone, so its values could have come first"], "bonding": "shortest distance across 2.33 Å (Se–Cu, the film's atom first); contacts within 1.17 times their covalent radii and 0.7 Å of both atoms' shortest: Se–Cu 2.4 per nm² at 2.33–2.37 Å, Cd–S 2.4 per nm² at 2.61 Å", "structure": {"cell_A": [[-4.388, 6.25, 0.0], [-8.837, -6.25, 0.0], [0.0, 0.0, 60.48]], "symbols": "S Cu Sn S S Cu Cu S S Sn S Cu Cu S Sn S S Cu Cu S S Sn S Cu Cu S Sn S S Cu Cu S S Sn S Cu Cu S Sn S S Cu Cu S S Sn Cu S S Cu Sn S S Cu Cu S S Sn S Cu Cu S Sn S S Cu Cu S S Sn S Cu Cu S Sn S S Cu Cu S S Sn S Cu Cu S Sn S S Cu Cu S S Sn Cu S Cd Se Cd Se Cd Se Cd Se Cd Se Cd Se Cd Se Cd Se Cd Se Cd Se Cd Se Cd Se Cd Se Cd Se Cd Se Cd Se Cd Se Cd Se Cd Se Cd Se Cd Se Cd Se Cd Se Cd Se Cd Se Cd Se Cd Se Cd Se Cd Se Cd Se Cd Se Cd Se Cd Se", "substrate_atoms": 96, "positions_from_the_learned_potential_A": [[-7.6, -0.4, 7.26], [-2.84, -0.4, 8.24], [-8.85, -6.19, 9.34], [-8.77, -3.71, 9.49], [-10.98, -0.8, 9.66], [-10.75, -2.95, 10.14], [-3.27, -0.01, 11.51], [-3.17, 2.27, 11.6], [-7.69, -0.65, 11.55], [-5.43, 3.1, 11.62], [-11.05, -0.79, 13.3], [-10.98, -3.07, 13.41], [-6.56, 0.06, 13.44], [-8.86, -3.91, 13.56], [-9.84, -0.04, 15.22], [-3.33, 2.46, 15.26], [-7.55, -0.77, 15.32], [-7.75, -3.05, 15.36], [-8.86, -6.18, 17.23], [-8.66, -3.9, 17.27], [-11.05, -0.66, 17.33], [-10.95, -3.16, 17.36], [-7.75, -0.79, 19.03], [-5.45, 3.18, 19.14], [-3.25, 0.06, 19.17], [-3.33, 2.34, 19.29], [-13.14, -0.04, 20.96], [-8.86, -3.79, 20.99], [-10.85, -0.77, 21.05], [-11.05, -3.05, 21.09], [-3.33, 0.07, 22.96], [-3.13, 2.35, 23.0], [-7.75, -0.66, 23.06], [-5.42, 3.09, 23.1], [-11.05, -0.79, 24.76], [-10.98, -3.07, 24.88], [-6.56, 0.06, 24.91], [-8.87, -3.91, 25.01], [-9.85, -0.03, 26.69], [-3.38, 2.45, 26.66], [-7.56, -0.76, 26.81], [-7.69, -3.06, 26.78], [-12.99, 0.16, 28.27], [-8.68, -3.9, 28.66], [-11.0, -0.7, 28.78], [-10.96, -3.19, 28.72], [-5.08, 3.51, 30.37], [-3.32, 2.12, 30.47], [-0.98, -0.4, 7.26], [-9.45, -0.4, 8.24], [-6.63, 0.06, 9.34], [-6.54, 2.54, 9.49], [-4.36, -0.8, 9.66], [-8.52, 3.3, 10.14], [-9.88, -0.01, 11.51], [-9.79, 2.27, 11.6], [-1.08, -0.65, 11.55], [-7.66, -3.15, 11.62], [-4.44, -0.79, 13.3], [-4.37, -3.07, 13.41], [-8.78, -6.19, 13.44], [-6.64, 2.34, 13.56], [-3.22, -0.04, 15.22], [-5.55, -3.79, 15.26], [-5.32, 5.48, 15.32], [-5.52, 3.2, 15.36], [-6.64, 0.07, 17.23], [-6.44, 2.35, 17.27], [-4.44, -0.66, 17.33], [-8.72, 3.09, 17.36], [-1.14, -0.79, 19.03], [-7.67, -3.07, 19.14], [-9.87, 0.06, 19.17], [-5.55, -3.91, 19.29], [-6.53, -0.04, 20.96], [-6.63, 2.46, 20.99], [-4.24, -0.77, 21.05], [-4.44, -3.05, 21.09], [-9.94, 0.07, 22.96], [-9.74, 2.35, 23.0], [-1.13, -0.66, 23.06], [-7.64, -3.16, 23.1], [-4.44, -0.79, 24.76], [-4.37, -3.07, 24.88], [-8.78, -6.19, 24.91], [-6.65, 2.33, 25.02], [-3.26, -0.05, 26.7], [-5.52, -3.79, 26.72], [-5.39, 5.4, 26.75], [-5.59, 3.08, 26.92], [-6.34, 0.39, 28.28], [-6.48, 2.49, 28.97], [-4.41, -0.62, 28.79], [-4.45, -3.1, 28.91], [-7.76, -2.87, 30.4], [-5.79, -3.81, 30.73], [-10.98, 0.01, 52.52], [-8.78, -1.18, 53.22], [-8.78, -2.67, 51.06], [-2.15, 2.07, 50.92], [-10.97, 0.45, 48.79], [-8.77, -1.07, 48.88], [-8.78, -2.64, 46.73], [-2.14, 2.1, 46.73], [-10.97, 0.49, 44.61], [-8.77, -1.03, 44.61], [-8.78, -2.64, 42.49], [-2.14, 2.1, 42.49], [-10.97, 0.49, 40.38], [-8.77, -1.03, 40.38], [-8.78, -2.64, 38.26], [-2.14, 2.1, 38.26], [-10.97, 0.41, 36.21], [-8.71, -1.03, 36.13], [-8.66, -2.71, 34.06], [-2.16, 2.29, 34.23], [-10.88, 0.18, 31.86], [-8.6, -1.23, 31.83], [-6.57, 0.01, 52.52], [-4.37, -1.18, 53.22], [-4.38, -2.67, 51.06], [-6.58, -4.18, 50.92], [-6.57, 0.45, 48.79], [-4.36, -1.07, 48.88], [-4.37, -2.64, 46.73], [-6.57, -4.15, 46.73], [-6.56, 0.49, 44.61], [-4.36, -1.03, 44.61], [-4.37, -2.64, 42.49], [-6.57, -4.15, 42.49], [-6.56, 0.49, 40.38], [-4.36, -1.03, 40.38], [-4.37, -2.64, 38.26], [-6.57, -4.15, 38.26], [-6.51, 0.5, 36.16], [-4.37, -1.08, 36.12], [-4.43, -2.77, 34.01], [-6.58, -4.36, 34.01], [-6.4, 0.08, 32.4], [-4.19, -1.13, 31.99], [-2.17, 0.01, 52.52], [-4.35, 5.07, 53.22], [-4.35, 3.58, 51.06], [-6.56, 2.07, 50.92], [-2.16, 0.45, 48.79], [-4.34, 5.18, 48.88], [-4.35, 3.61, 46.73], [-6.55, 2.1, 46.73], [-2.15, 0.49, 44.61], [-4.34, 5.22, 44.61], [-4.35, 3.61, 42.49], [-6.55, 2.1, 42.49], [-2.15, 0.49, 40.38], [-4.34, 5.22, 40.38], [-4.35, 3.61, 38.26], [-6.55, 2.1, 38.26], [-2.19, 0.46, 36.18], [-4.38, 5.22, 36.12], [-4.38, 3.76, 33.88], [-6.51, 2.11, 34.01], [-2.25, 0.58, 32.3], [-4.51, 5.37, 31.73]], "relaxed_positions_A": [[-7.6, -0.4, 7.26], [-2.84, -0.4, 8.24], [-8.85, -6.19, 9.34], [-8.77, -3.71, 9.49], [-10.98, -0.8, 9.66], [-10.75, -2.95, 10.14], [-3.27, -0.01, 11.51], [-3.17, 2.27, 11.6], [-7.69, -0.65, 11.55], [-5.43, 3.1, 11.62], [-11.05, -0.79, 13.3], [-10.98, -3.07, 13.41], [-6.56, 0.06, 13.44], [-8.86, -3.91, 13.56], [-9.84, -0.04, 15.22], [-3.33, 2.46, 15.26], [-7.55, -0.77, 15.32], [-7.75, -3.05, 15.36], [-8.86, -6.18, 17.23], [-8.66, -3.9, 17.27], [-11.05, -0.66, 17.33], [-10.95, -3.16, 17.36], [-7.75, -0.79, 19.03], [-5.45, 3.18, 19.14], [-3.25, 0.06, 19.17], [-3.33, 2.34, 19.29], [-13.14, -0.04, 20.96], [-8.86, -3.79, 20.99], [-10.85, -0.77, 21.05], [-11.05, -3.05, 21.09], [-3.33, 0.07, 22.96], [-3.13, 2.35, 23.0], [-7.75, -0.66, 23.06], [-5.42, 3.09, 23.1], [-11.05, -0.79, 24.76], [-10.98, -3.07, 24.88], [-6.56, 0.06, 24.91], [-8.86, -3.91, 25.03], [-9.84, -0.02, 26.69], [-3.37, 2.45, 26.66], [-7.55, -0.77, 26.81], [-7.68, -3.06, 26.8], [-12.99, 0.18, 28.25], [-8.68, -3.9, 28.68], [-11.02, -0.69, 28.79], [-10.96, -3.18, 28.72], [-5.09, 3.51, 30.38], [-3.32, 2.12, 30.49], [-0.98, -0.4, 7.26], [-9.45, -0.4, 8.24], [-6.63, 0.06, 9.34], [-6.54, 2.54, 9.49], [-4.36, -0.8, 9.66], [-8.52, 3.3, 10.14], [-9.88, -0.01, 11.51], [-9.79, 2.27, 11.6], [-1.08, -0.65, 11.55], [-7.66, -3.15, 11.62], [-4.44, -0.79, 13.3], [-4.37, -3.07, 13.41], [-8.78, -6.19, 13.44], [-6.64, 2.34, 13.56], [-3.22, -0.04, 15.22], [-5.55, -3.79, 15.26], [-5.32, 5.48, 15.32], [-5.52, 3.2, 15.36], [-6.64, 0.07, 17.23], [-6.44, 2.35, 17.27], [-4.44, -0.66, 17.33], [-8.72, 3.09, 17.36], [-1.14, -0.79, 19.03], [-7.67, -3.07, 19.14], [-9.87, 0.06, 19.17], [-5.55, -3.91, 19.29], [-6.53, -0.04, 20.96], [-6.63, 2.46, 20.99], [-4.24, -0.77, 21.05], [-4.44, -3.05, 21.09], [-9.94, 0.07, 22.96], [-9.74, 2.35, 23.0], [-1.13, -0.66, 23.06], [-7.64, -3.16, 23.1], [-4.44, -0.79, 24.76], [-4.37, -3.07, 24.88], [-8.78, -6.19, 24.91], [-6.64, 2.33, 25.03], [-3.26, -0.05, 26.7], [-5.52, -3.78, 26.72], [-5.38, 5.38, 26.75], [-5.58, 3.08, 26.94], [-6.35, 0.41, 28.26], [-6.49, 2.49, 28.99], [-4.43, -0.61, 28.78], [-4.46, -3.1, 28.91], [-7.77, -2.87, 30.41], [-5.79, -3.8, 30.76], [-10.98, 0.0, 52.53], [-8.78, -1.18, 53.23], [-8.78, -2.67, 51.07], [-2.15, 2.07, 50.93], [-10.97, 0.45, 48.8], [-8.77, -1.07, 48.88], [-8.77, -2.64, 46.74], [-2.14, 2.09, 46.74], [-10.97, 0.48, 44.62], [-8.76, -1.03, 44.62], [-8.77, -2.64, 42.5], [-2.14, 2.09, 42.5], [-10.97, 0.48, 40.38], [-8.76, -1.03, 40.38], [-8.77, -2.64, 38.27], [-2.14, 2.09, 38.27], [-10.97, 0.41, 36.21], [-8.71, -1.03, 36.15], [-8.64, -2.71, 34.06], [-2.15, 2.3, 34.25], [-10.87, 0.18, 31.82], [-8.58, -1.22, 31.84], [-6.57, 0.0, 52.53], [-4.37, -1.18, 53.23], [-4.37, -2.67, 51.07], [-6.58, -4.18, 50.93], [-6.56, 0.45, 48.8], [-4.36, -1.07, 48.88], [-4.36, -2.64, 46.74], [-6.57, -4.16, 46.74], [-6.56, 0.48, 44.62], [-4.36, -1.03, 44.62], [-4.36, -2.64, 42.5], [-6.57, -4.16, 42.5], [-6.56, 0.48, 40.38], [-4.36, -1.03, 40.38], [-4.36, -2.64, 38.27], [-6.57, -4.16, 38.27], [-6.51, 0.5, 36.16], [-4.37, -1.09, 36.13], [-4.44, -2.78, 34.01], [-6.57, -4.38, 34.01], [-6.38, 0.1, 32.39], [-4.17, -1.12, 32.02], [-2.16, 0.0, 52.53], [-4.35, 5.07, 53.23], [-4.35, 3.58, 51.07], [-6.56, 2.07, 50.93], [-2.15, 0.45, 48.8], [-4.34, 5.18, 48.88], [-4.34, 3.61, 46.74], [-6.55, 2.09, 46.74], [-2.15, 0.48, 44.62], [-4.34, 5.22, 44.62], [-4.34, 3.61, 42.5], [-6.55, 2.09, 42.5], [-2.15, 0.48, 40.38], [-4.34, 5.22, 40.38], [-4.34, 3.61, 38.27], [-6.55, 2.09, 38.27], [-2.2, 0.46, 36.18], [-4.38, 5.22, 36.14], [-4.37, 3.76, 33.89], [-6.51, 2.12, 34.02], [-2.22, 0.59, 32.3], [-4.5, 5.36, 31.74]], "largest_force_eV_per_A": 0.023}, "notes_on_the_results": {"warnings": ["Cu₂SnS₃'s bare levels, and so the dipole, are those of its partly filled plane, and may be far from a real surface's. So may the line-up, where the crystals hardly bond.", "r²SCAN all but closes Cu₂SnS₃'s gap, so its edges are less sure."]}, "run_times": ["structure search with the learned potential PET-MAD and D3 (162 atoms): 297 s on 16 vCPUs (AMD EPYC).", "r²SCAN+rVV10 potentials and edges of a bulk crystal in our DFT code, 2 runs (2 to 12 atoms): 6 to 27 s each on 16 vCPUs (Intel Xeon).", "HSE06 band edges of a bulk crystal in our DFT code, 2 runs (2 to 12 atoms): 11 to 27 s each on 16 vCPUs (AMD EPYC, Intel Xeon).", "r²SCAN+rVV10 relaxation of a slab in our DFT code, 5 runs (66 to 162 atoms): 98 to 839 s each on 16 vCPUs (Intel Xeon).", "r²SCAN+rVV10 single point of a slab in our DFT code, 5 runs (66 to 162 atoms): 67 to 711 s each on 16 vCPUs (Intel Xeon)."]}